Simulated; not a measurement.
{"formula": "VW3Mo8", "space_group": "Immm", "property": "plasma frequency and Fermi velocity", "method": {"name": "r²SCAN", "program": "The DFT code and BoltzTraP2 26.3.1", "known_error": "In our tests on 28 metals, its plasma frequencies missed the measured ones by 13% in the median and were mostly too high, most of all in the magnets Fe and FeSn, at 1.7 and 2.6 times the measured."}, "notes": ["The sums over the Fermi surface are at 300 K, without spin–orbit coupling. The plasma frequency is Drude's, unscreened. All electrons are taken to have one mean free path λ, which isn't calculated. Correlations that make electrons heavier are left out."], "caution": "Some of these results are doubtful; see the notes after them.", "values": {"plasma_frequency_eV": 7.25, "rms_fermi_velocity_1e5_m_per_s": 8.12, "resistivity_times_mean_free_path_1e-16_ohm_m2": 8.0, "lowest_plasma_frequency_eV": 7.21, "highest_plasma_frequency_eV": 7.31, "resistivity_times_mean_free_path_along_best_axis_1e-16_ohm_m2": 7.73, "resistivity_times_mean_free_path_along_worst_axis_1e-16_ohm_m2": 8.15}, "structure": {"cell": {"a": 4.437, "b": 8.89, "c": 9.436}, "sites": [["V", "2a", 0, 0, 0], ["W", "2d", 0.5, 0, 0.5], ["W", "4h", 0, 0.2516, 0.5], ["Mo", "4i", 0, 0, 0.3319], ["Mo", "4j", 0.5, 0, 0.1655], ["Mo", "8l", 0, 0.2489, 0.1664]], "relaxed_in": "r²SCAN", "starting_structure": "a guess, made by putting other elements into another crystal's structure, and relaxing or resizing it with learned potentials"}, "ground_state": {"method": "r²SCAN", "program": "dft", "energy_above_hull_meV_per_atom": 2, "magnetic_order": "none"}, "notes_on_the_results": {"notes": ["The plasma frequency is 7.31 eV along b, 7.21 along c and 7.21 along a, with a root mean square of 7.25. On their own k-mesh, these sums have 0.47 states per eV and atom at the Fermi level.", "The resistivity times λ is 7.73 × 10⁻¹⁶ Ω m² along c, 8.14 along a and 8.15 along b, with a harmonic mean of 8.00.", "A check of the slopes at some points suggests that the interpolation makes the plasma frequency about 4% too low."]}, "run_times": {"this_property": ["r²SCAN single point with band energies, 24 runs (12 atoms, 288 k-points): from 12 s (bands at 78 k-points) to 47 s (bands at 971 k-points) on 16 vCPUs, summing to 14 min.", "BoltzTraP2, band interpolation and Boltzmann transport, 4 runs (12 atoms): from 6 s (7 bands, 78 irreducible k-points) to 23 s (8 bands, 1,319 irreducible k-points) on 4 vCPUs (AMD EPYC), summing to 50 s.", "BoltzTraP2, band interpolation and Boltzmann transport, 2 runs (12 atoms, 8 bands): 55 s (3,872 irreducible k-points) and 5.2 min (9,708 irreducible k-points) on 32 vCPUs.", "Together these used 7.0 vCPU-hours."]}}